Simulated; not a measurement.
{"material": "I4/mmm Cs₂HgO₂(001) on R-3m CaGa₂As₂(11-20)", "family": "junctions of semiconductors and insulators", "design": {"substrate": "CaGa2As2", "film": "Cs2HgO2", "fit": 1}, "method": "One abrupt interface between two stoichiometric slabs in vacuum, at 0 K, with the film strained to the substrate. Indices are on the axes of each space group's standard setting. Each crystal was relaxed beforehand in r²SCAN+rVV10 in VASP. The learned potential PET-MAD ranked its faces and endings, and with D3 chose the arrangement, and but for magnetic metals and some other magnets set the film's thinning and inner displacements and each slab's far face, which DFT holds as they are. r²SCAN+rVV10 in our DFT code (PAW, 480 eV, dipole correction) relaxed up to 6 Å on each side of the interface, and the same atoms of each slab alone, for up to three pairs of endings. The values are those of the pair with the highest work of separation less the cost of its two cuts, which is the potential's less what the bare slabs gain in DFT. Band edges are those of the unstrained bulk crystals in HSE06, plus any spin–orbit shift from r²SCAN in VASP, lined up by the atoms' potentials in each slab's middle, and followed to the interface along any field there.", "check_against_measurements": {"summary": "The valence offsets were compared with published measurements on 103 pairs, whatever face was measured, and the conduction offsets on 40, many of them derived from measured gaps. They were 0.91 and 0.93 eV off (root mean square). Half of the valence offsets were within 0.38 eV, but 19 missed by over 1 eV, and the worst by 3.9 eV. Sorted afterwards, those with a face that is said to be made neutral by a partly filled plane, or with a warning of a field, did no better than predicting no change, and those with a gap of over 6 eV were about 1.2 eV off. The work and the dipole are unchecked. About a fifth of the library was added after this comparison: most of its magnets, ordered alloys and semimetals, every crystal of over 24 atoms, and those with Pr, Nd or a noble gas.", "properties": {"valence offset": {"bar": "missed, with a mean error in a change of 0.92 eV, against a bar of 0.35 and 1.76 for predicting no change", "least_change_taken_as_resolved": "0.95 eV"}, "conduction offset": {"bar": "missed, with a mean error in a change of 0.70 eV, against a bar of 0.35 and 1.42 for predicting no change", "least_change_taken_as_resolved": "0.95 eV"}}}, "known_limit": "Our DFT code often warns that a k-mesh, which is shifted off Γ, lacks the crystal's symmetry. For 107 bulk crystals with that warning, the HSE06 gaps were within 0.1 eV of VASP's. Its effect on the slabs is untested.", "warnings": ["Nothing tests how far the two crystals would react in time, or whether this interface could be grown. Other faces, endings or oxygen contents can give very different values."], "substrate": {"formula": "CaGa2As2", "space_group": "R-3m", "lattice_lengths_A": [3.976, 3.976, 24.89], "face": "(11-20)", "cells_in_the_ending": 1, "outer_planes_before_relaxing": "CaGa₂As₂, CaGa₂As₂ at 2.0 Å", "on_the_relaxed_bare_face": "each element's outermost atom lies at a depth of 0.0 Å for As, 0.2 Å for Ca and 0.5 Å for Ga", "hse06_gap_eV": 0.4, "r2scan_rvv10_gap_without_spin_orbit_coupling_eV": 0.18, "spin_orbit_coupling_included": true, "bare_ionisation_energy_eV": 3.33, "bare_electron_affinity_eV": 2.92}, "film": {"formula": "Cs2HgO2", "space_group": "I4/mmm", "lattice_lengths_A": [4.358, 4.358, 14.579], "face": "(001)", "cells_in_the_ending": 1, "outer_planes_before_relaxing": "Cs, O at 0.4 Å, Hg at 2.4 Å", "on_the_relaxed_bare_face": "each element's outermost atom lies at a depth of 0.0 Å for Cs, 0.5 Å for O and 2.5 Å for Hg", "note": "The lattice lengths are the unstrained crystal's, and the bare levels the strained film's.", "hse06_gap_eV": 3.41, "r2scan_rvv10_gap_without_spin_orbit_coupling_eV": 2.44, "spin_orbit_coupling_included": true, "bare_ionisation_energy_eV": 3.49, "bare_electron_affinity_eV": 0.08}, "fit": "6 cells of Cs₂HgO₂(001) on 2 of CaGa₂As₂(11-20), with [100] along [1-10-1], in 114.3 Å² and 210 atoms; the film is strained by +3.0% and −2.6% in the plane and +0.1% along its normal", "values": {"valence_offset_eV": -1.95, "conduction_offset_eV": 1.05, "work_of_separation_J_per_m2": 0.39, "shortest_distance_across_A": 2.09, "interface_dipole_eV": -1.79, "alignment": "straddling (type I), with the lower conduction edge in CaGa₂As₂ and the higher valence edge in CaGa₂As₂"}, "standard_errors": {}, "definitions": {"valence_offset_eV": "The film's valence edge less the substrate's.", "conduction_offset_eV": "The film's conduction edge less the substrate's.", "work_of_separation_J_per_m2": "The energy to part the interface into two relaxed slabs, with the film still strained.", "shortest_distance_across_A": "The shortest distance between an atom of the substrate and one of the film.", "interface_dipole_eV": "How far joining raises the film's levels against the substrate's, from where a common vacuum level puts them."}, "search": ["the learned potential PET-MAD, with D3's dispersion, relaxed 32 placings, and has a work of separation of 0.39 J/m² for this one", "CaGa₂As₂ ends, before relaxing and in one cell of its face, in CaGa₂As₂, CaGa₂As₂ at 2.0 Å", "Cs₂HgO₂ ends, before relaxing and in one cell of its face, in Cs, O at 0.4 Å, Hg at 2.4 Å"], "other_endings": [], "bonding": "shortest distance across 2.09 Å (O–Ca, the film's atom first); contacts within 1.17 times their covalent radii and 0.7 Å of both atoms' shortest: O–Ca 0.9 per nm² at 2.09 Å, Cs–As 6.1 per nm² at 3.50–4.16 Å, Cs–Ga 5.3 per nm² at 3.71–4.22 Å, Cs–Ca 0.9 per nm² at 3.76 Å", "structure": {"cell_A": [[2.296, 8.297, 0.0], [-13.774, 0.0, 0.0], [0.0, 0.0, 60.48]], "symbols": "Ca Ga Ga As As Ca Ga Ga As As Ca Ga Ga As As Ca Ga Ga As As Ca Ga Ga As As Ca Ga Ga As As Ca Ga Ga As As Ca Ga Ga As As Ca Ga Ga As As Ca Ga Ga As As Ca Ga Ga As As Ca Ga Ga As As Ca Ga Ga As As Ca Ga Ga As As Ca Ga Ga As As Ca Ga Ga As As Ca Ga Ga As As Ca Ga Ga As As Ca Ga Ga As As Ca Ga Ga As As Ca Ga Ga As As Ca Ga Ga As As Ca Ga Ga As As Ca Ga Ga As As Cs O Hg O Cs Cs O Hg O Cs Cs O Hg O Cs Cs O Hg O Cs Cs O Hg O Cs Cs O Hg O Cs Cs O Hg O Cs Cs O Hg O Cs Cs O Hg O Cs Cs O Hg O Cs Cs O Hg O Cs Cs O Hg O Cs Cs O Hg O Cs Cs O Hg O Cs Cs O Hg O Cs Cs O Hg O Cs Cs O Hg O Cs Cs O Hg O Cs", "substrate_atoms": 120, "positions_from_the_learned_potential_A": [[-3.45, 0.0, 8.09], [-12.25, 5.3, 8.33], [-6.11, 2.98, 8.35], [-1.24, 1.87, 7.88], [-3.36, 6.44, 7.87], [-4.59, 8.3, 9.87], [-2.36, 5.37, 9.9], [-2.23, 2.93, 9.9], [-4.58, 1.91, 9.98], [-0.0, 6.39, 9.96], [-1.15, 8.29, 11.98], [1.18, 5.38, 11.98], [-5.78, 2.93, 11.98], [-1.17, 1.9, 11.97], [-3.43, 6.39, 11.97], [-4.59, 8.3, 13.95], [-2.3, 5.36, 13.95], [-2.3, 2.94, 13.95], [-4.59, 1.92, 13.95], [0.0, 6.38, 13.95], [-1.15, 8.3, 15.93], [1.15, 5.36, 15.93], [-5.74, 2.94, 15.93], [-1.15, 1.92, 15.93], [-3.44, 6.38, 15.93], [-4.59, 8.3, 17.92], [-2.3, 5.36, 17.92], [-2.3, 2.94, 17.92], [-4.59, 1.92, 17.92], [0.0, 6.38, 17.92], [-1.15, 8.3, 19.91], [1.15, 5.36, 19.91], [-5.74, 2.94, 19.91], [-1.15, 1.92, 19.91], [-3.44, 6.38, 19.91], [-4.59, 8.3, 21.9], [-2.3, 5.36, 21.9], [-2.3, 2.94, 21.9], [-4.59, 1.92, 21.9], [0.0, 6.38, 21.9], [-1.15, 8.3, 23.89], [1.15, 5.36, 23.89], [-5.74, 2.94, 23.89], [-1.15, 1.92, 23.89], [-3.44, 6.38, 23.89], [-6.9, 0.01, 25.9], [-2.28, 5.41, 25.89], [-2.35, 2.96, 25.82], [-4.61, 1.9, 25.84], [0.01, 6.4, 25.87], [-3.48, 0.02, 27.95], [1.09, 5.37, 27.92], [-5.7, 2.95, 27.86], [-1.15, 1.91, 27.79], [-3.49, 6.45, 27.92], [-4.18, 7.99, 30.67], [-1.89, 5.3, 29.35], [-2.62, 2.99, 29.44], [-4.68, 1.96, 29.89], [0.07, 6.43, 29.99], [-10.33, 0.0, 8.09], [-5.36, 5.3, 8.33], [0.77, 2.98, 8.35], [-8.13, 1.87, 7.88], [-10.24, 6.44, 7.87], [2.29, 8.3, 9.87], [-9.24, 5.37, 9.9], [-9.12, 2.93, 9.9], [-11.47, 1.91, 9.98], [-6.89, 6.39, 9.96], [-8.04, 8.29, 11.98], [-5.7, 5.38, 11.98], [-12.67, 2.93, 11.98], [-8.05, 1.9, 11.97], [-10.31, 6.39, 11.97], [-11.48, 8.3, 13.95], [-9.18, 5.36, 13.95], [-9.18, 2.94, 13.95], [-11.48, 1.92, 13.95], [-6.89, 6.38, 13.95], [-8.03, 8.3, 15.93], [-5.74, 5.36, 15.93], [-12.63, 2.94, 15.93], [-8.03, 1.92, 15.93], [-10.33, 6.38, 15.93], [-11.48, 8.3, 17.92], [-9.18, 5.36, 17.92], [-9.18, 2.94, 17.92], [-11.48, 1.92, 17.92], [-6.89, 6.38, 17.92], [-8.03, 8.3, 19.91], [-5.74, 5.36, 19.91], [-12.63, 2.94, 19.91], [-8.03, 1.92, 19.91], [-10.33, 6.38, 19.91], [-11.48, 8.3, 21.9], [-9.18, 5.36, 21.9], [-9.18, 2.94, 21.9], [-11.48, 1.92, 21.9], [-6.89, 6.38, 21.9], [-8.03, 8.3, 23.89], [-5.74, 5.36, 23.89], [-12.63, 2.94, 23.89], [-8.03, 1.92, 23.89], [-10.33, 6.38, 23.89], [-11.46, 8.27, 25.84], [-9.14, 5.34, 25.84], [-9.18, 2.9, 25.9], [-11.48, 1.91, 25.86], [-6.88, 6.41, 25.84], [-7.99, 8.28, 27.96], [-5.81, 5.36, 27.88], [-12.58, 2.92, 27.9], [-7.99, 1.85, 27.94], [-10.31, 6.35, 27.87], [-0.04, 0.01, 29.61], [-8.83, 5.28, 29.59], [-9.55, 2.94, 29.46], [-11.58, 1.83, 29.92], [-6.79, 6.42, 29.9], [-6.36, 6.7, 52.61], [-10.18, 1.17, 52.05], [-4.83, 3.94, 50.09], [-4.83, 3.93, 48.12], [-6.36, 6.7, 47.7], [-4.83, 3.93, 45.2], [-6.36, 6.7, 44.79], [-6.36, 6.7, 42.8], [-6.36, 6.7, 40.82], [-10.19, 1.17, 40.4], [-6.36, 6.7, 37.9], [-10.2, 1.22, 37.55], [-4.83, 3.87, 35.63], [-4.83, 3.79, 33.68], [-6.61, 6.58, 33.39], [-7.5, 2.55, 52.61], [-9.03, 5.32, 52.05], [-3.68, 8.08, 50.09], [-3.68, 8.08, 48.12], [-7.51, 2.55, 47.7], [-3.68, 8.08, 45.2], [-7.51, 2.55, 44.79], [-7.51, 2.55, 42.8], [-7.51, 2.55, 40.82], [-9.04, 5.32, 40.4], [-7.51, 2.55, 37.9], [-9.0, 5.28, 37.54], [-3.76, 8.09, 34.75], [-3.87, 7.99, 32.72], [-7.55, 2.9, 32.77], [-10.56, 8.08, 52.61], [-0.61, 2.56, 52.05], [-9.04, 5.32, 50.09], [-9.04, 5.32, 48.12], [-10.57, 8.08, 47.7], [-9.04, 5.32, 45.2], [-10.57, 8.08, 44.79], [-10.57, 8.08, 42.8], [-10.57, 8.08, 40.82], [-0.62, 2.55, 40.4], [-10.57, 8.08, 37.9], [-0.68, 2.57, 37.51], [-9.16, 5.28, 35.58], [-9.24, 5.33, 33.63], [-10.35, 8.2, 33.21], [-11.71, 3.94, 52.61], [0.54, 6.71, 52.05], [-10.18, 1.17, 50.09], [-10.19, 1.17, 48.12], [-11.72, 3.93, 47.7], [-10.19, 1.17, 45.2], [-11.72, 3.93, 44.79], [-11.72, 3.93, 42.8], [-11.72, 3.93, 40.82], [0.53, 6.7, 40.4], [-11.72, 3.93, 37.9], [0.53, 6.72, 37.55], [-10.07, 1.23, 35.59], [-9.92, 1.16, 33.64], [-11.85, 4.14, 32.79], [-3.29, 1.17, 52.61], [-4.82, 3.94, 52.05], [0.53, 6.7, 50.09], [0.53, 6.7, 48.12], [-3.3, 1.17, 47.7], [0.53, 6.7, 45.2], [-3.3, 1.17, 44.79], [-3.3, 1.17, 42.8], [-3.3, 1.17, 40.82], [-4.83, 3.93, 40.4], [-3.3, 1.17, 37.9], [-4.84, 3.96, 37.6], [0.52, 6.74, 35.57], [0.49, 6.77, 33.62], [-3.14, 1.12, 33.03], [-2.15, 5.32, 52.61], [-3.67, 8.09, 52.05], [-0.62, 2.55, 50.09], [-0.62, 2.55, 48.12], [-2.15, 5.32, 47.7], [-0.62, 2.55, 45.2], [-2.15, 5.32, 44.79], [-2.15, 5.32, 42.8], [-2.15, 5.32, 40.82], [-3.68, 8.08, 40.4], [-2.15, 5.32, 37.9], [-3.68, 8.13, 36.69], [-0.59, 2.52, 35.55], [-0.51, 2.48, 33.59], [-2.06, 5.05, 33.08]], "relaxed_positions_A": [[-3.45, 0.0, 8.09], [-12.25, 5.3, 8.33], [-6.11, 2.98, 8.35], [-1.24, 1.87, 7.88], [-3.36, 6.44, 7.87], [-4.59, 8.3, 9.87], [-2.36, 5.37, 9.9], [-2.23, 2.93, 9.9], [-4.58, 1.91, 9.98], [-0.0, 6.39, 9.96], [-1.15, 8.29, 11.98], [1.18, 5.38, 11.98], [-5.78, 2.93, 11.98], [-1.17, 1.9, 11.97], [-3.43, 6.39, 11.97], [-4.59, 8.3, 13.95], [-2.3, 5.36, 13.95], [-2.3, 2.94, 13.95], [-4.59, 1.92, 13.95], [0.0, 6.38, 13.95], [-1.15, 8.3, 15.93], [1.15, 5.36, 15.93], [-5.74, 2.94, 15.93], [-1.15, 1.92, 15.93], [-3.44, 6.38, 15.93], [-4.59, 8.3, 17.92], [-2.3, 5.36, 17.92], [-2.3, 2.94, 17.92], [-4.59, 1.92, 17.92], [0.0, 6.38, 17.92], [-1.15, 8.3, 19.91], [1.15, 5.36, 19.91], [-5.74, 2.94, 19.91], [-1.15, 1.92, 19.91], [-3.44, 6.38, 19.91], [-4.59, 8.3, 21.9], [-2.3, 5.36, 21.9], [-2.3, 2.94, 21.9], [-4.59, 1.92, 21.9], [0.0, 6.38, 21.9], [-1.15, 8.3, 23.89], [1.15, 5.36, 23.89], [-5.74, 2.94, 23.89], [-1.15, 1.92, 23.89], [-3.44, 6.38, 23.89], [-6.89, 0.01, 25.89], [-2.27, 5.39, 25.87], [-2.35, 2.95, 25.81], [-4.61, 1.9, 25.86], [0.02, 6.4, 25.88], [-3.48, 0.03, 27.98], [1.1, 5.36, 27.91], [-5.72, 2.95, 27.87], [-1.16, 1.93, 27.81], [-3.46, 6.42, 27.91], [-4.2, 8.0, 30.66], [-1.86, 5.29, 29.38], [-2.67, 3.0, 29.47], [-4.72, 1.96, 29.9], [0.11, 6.43, 29.98], [-10.33, 0.0, 8.09], [-5.36, 5.3, 8.33], [0.77, 2.98, 8.35], [-8.13, 1.87, 7.88], [-10.24, 6.44, 7.87], [2.29, 8.3, 9.87], [-9.24, 5.37, 9.9], [-9.12, 2.93, 9.9], [-11.47, 1.91, 9.98], [-6.89, 6.39, 9.96], [-8.04, 8.29, 11.98], [-5.7, 5.38, 11.98], [-12.67, 2.93, 11.98], [-8.05, 1.9, 11.97], [-10.31, 6.39, 11.97], [-11.48, 8.3, 13.95], [-9.18, 5.36, 13.95], [-9.18, 2.94, 13.95], [-11.48, 1.92, 13.95], [-6.89, 6.38, 13.95], [-8.03, 8.3, 15.93], [-5.74, 5.36, 15.93], [-12.63, 2.94, 15.93], [-8.03, 1.92, 15.93], [-10.33, 6.38, 15.93], [-11.48, 8.3, 17.92], [-9.18, 5.36, 17.92], [-9.18, 2.94, 17.92], [-11.48, 1.92, 17.92], [-6.89, 6.38, 17.92], [-8.03, 8.3, 19.91], [-5.74, 5.36, 19.91], [-12.63, 2.94, 19.91], [-8.03, 1.92, 19.91], [-10.33, 6.38, 19.91], [-11.48, 8.3, 21.9], [-9.18, 5.36, 21.9], [-9.18, 2.94, 21.9], [-11.48, 1.92, 21.9], [-6.89, 6.38, 21.9], [-8.03, 8.3, 23.89], [-5.74, 5.36, 23.89], [-12.63, 2.94, 23.89], [-8.03, 1.92, 23.89], [-10.33, 6.38, 23.89], [-11.46, 8.28, 25.83], [-9.14, 5.34, 25.83], [-9.19, 2.9, 25.89], [-11.49, 1.9, 25.87], [-6.88, 6.4, 25.86], [-7.98, 8.27, 27.99], [-5.77, 5.36, 27.88], [-12.59, 2.93, 27.9], [-8.01, 1.89, 27.93], [-10.31, 6.33, 27.88], [-0.03, 0.01, 29.62], [-8.78, 5.27, 29.58], [-9.58, 2.96, 29.48], [-11.61, 1.84, 29.92], [-6.74, 6.41, 29.9], [-6.36, 6.7, 52.59], [-10.18, 1.18, 52.03], [-4.83, 3.94, 50.06], [-4.83, 3.94, 48.09], [-6.36, 6.7, 47.68], [-4.83, 3.94, 45.18], [-6.36, 6.7, 44.76], [-6.36, 6.7, 42.78], [-6.36, 6.7, 40.79], [-10.19, 1.17, 40.38], [-6.36, 6.7, 37.88], [-10.2, 1.22, 37.55], [-4.83, 3.88, 35.64], [-4.82, 3.8, 33.69], [-6.59, 6.57, 33.4], [-7.5, 2.56, 52.59], [-9.03, 5.33, 52.03], [-3.68, 8.09, 50.06], [-3.68, 8.08, 48.09], [-7.51, 2.55, 47.68], [-3.68, 8.08, 45.18], [-7.51, 2.55, 44.76], [-7.51, 2.55, 42.78], [-7.51, 2.55, 40.79], [-9.04, 5.32, 40.38], [-7.51, 2.55, 37.88], [-8.99, 5.28, 37.54], [-3.76, 8.09, 34.74], [-3.86, 7.98, 32.71], [-7.57, 2.88, 32.79], [-10.56, 8.09, 52.59], [-0.61, 2.56, 52.03], [-9.04, 5.32, 50.06], [-9.04, 5.32, 48.09], [-10.57, 8.08, 47.68], [-9.04, 5.32, 45.18], [-10.57, 8.08, 44.76], [-10.57, 8.08, 42.78], [-10.57, 8.08, 40.79], [-0.62, 2.55, 40.38], [-10.57, 8.08, 37.88], [-0.68, 2.57, 37.52], [-9.15, 5.28, 35.58], [-9.24, 5.34, 33.63], [-10.36, 8.2, 33.2], [-11.71, 3.94, 52.59], [0.54, 6.71, 52.03], [-10.18, 1.17, 50.06], [-10.19, 1.17, 48.09], [-11.72, 3.94, 47.68], [-10.19, 1.17, 45.18], [-11.72, 3.94, 44.76], [-11.72, 3.94, 42.78], [-11.72, 3.94, 40.79], [0.53, 6.7, 40.38], [-11.72, 3.94, 37.88], [0.53, 6.72, 37.56], [-10.07, 1.21, 35.59], [-9.93, 1.13, 33.64], [-11.85, 4.14, 32.83], [-3.29, 1.17, 52.59], [-4.82, 3.94, 52.03], [0.53, 6.71, 50.06], [0.53, 6.7, 48.09], [-3.3, 1.17, 47.68], [0.53, 6.7, 45.18], [-3.3, 1.17, 44.76], [-3.3, 1.17, 42.78], [-3.3, 1.17, 40.79], [-4.83, 3.94, 40.38], [-3.3, 1.17, 37.88], [-4.83, 3.96, 37.6], [0.52, 6.74, 35.59], [0.48, 6.77, 33.63], [-3.14, 1.11, 33.05], [-2.15, 5.32, 52.59], [-3.67, 8.09, 52.03], [-0.62, 2.56, 50.06], [-0.62, 2.55, 48.09], [-2.15, 5.32, 47.68], [-0.62, 2.55, 45.18], [-2.15, 5.32, 44.76], [-2.15, 5.32, 42.78], [-2.15, 5.32, 40.79], [-3.68, 8.08, 40.38], [-2.15, 5.32, 37.88], [-3.68, 8.14, 36.68], [-0.6, 2.52, 35.55], [-0.54, 2.48, 33.6], [-2.06, 5.06, 33.08]], "largest_force_eV_per_A": 0.044}, "run_times": ["structure search with the learned potential PET-MAD and D3 (210 atoms): 436 s on 16 vCPUs (AMD EPYC).", "r²SCAN+rVV10 potentials and edges of a bulk crystal in our DFT code, 2 runs (5 atoms): 6 to 7 s each on 16 vCPUs (AMD EPYC).", "HSE06 band edges of a bulk crystal in our DFT code, 2 runs (5 atoms): 11 to 18 s each on 16 vCPUs (AMD EPYC).", "r²SCAN+rVV10 relaxation of a slab in our DFT code, 3 runs (90 to 210 atoms): 176 to 852 s each on 16 vCPUs (Intel Xeon).", "r²SCAN+rVV10 single point of a slab in our DFT code (210 atoms): 464 s on 60 vCPUs (Intel Xeon).", "r²SCAN+rVV10 single point of a slab in our DFT code, 2 runs (90 to 120 atoms): 153 to 183 s each on 16 vCPUs (Intel Xeon)."]}